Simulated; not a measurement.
{"series": "Adsorption of the compounds MCl3 on bare β-Ga₂O₃(010)", "what_changes": "the central atom M", "about": "These values are gathered from the members' own records, and the series may have further members that aren't given here. A pair of members is compared in the methods that have both. The methods disagree on it if two put it in opposite orders, each by more than any stated margin, and it's otherwise too close to tell if one is within that margin. Signs are counted likewise. A percentage is null where the mean size is within the margin. Agreement between methods doesn't show that they're right.", "quantities": [{"quantity": "adsorption energy, in eV", "methods_and_checks": ["Plane-wave PAW DFT, with one adsorbate in a periodic slab's cell. A learned potential proposed the poses, r²SCAN+rVV10 relaxed the best, and the other functionals took its lowest structure, which they relaxed again on metals and left as it was elsewhere, so another form may be lower in them. Each value is for the lowest structure found in which the adsorbate stays whole, counted from the clean slab and the free adsorbate, and is negative for binding. A member that reacted in every start, or in effect in its lowest structure, is missing. Reactions weren't searched for and no barrier was calculated, so a member with no remark on a lower product may be only metastable too. Members can also differ in their cell, as each one's coverage shows, and unlike surfaces in their slab's thickness and in how fully they're ended."], "members": [{"member": "BCl3", "note": "0.7 per nm²; B bonded to the surface's O at 1.40 Å; counted from a metastable form of the clean slab; the search also met a lower product of a reaction, at -4.15 eV in r²SCAN+rVV10; its class is unchecked against measurements", "r²SCAN+rVV10": -2.47, "rev-vdW-DF2": -2.08, "RPBE-D3": -1.67, "HSE06-D3": -2.47, "ωB97M-V": -2.47}, {"member": "AlCl3", "note": "0.7 per nm²; Al bonded to the surface's O at 1.82 Å; counted from a metastable form of the clean slab; counted from the monomer, though its vapour can be largely dimers; the search also met a lower product of a reaction, at -4.70 eV in r²SCAN+rVV10; its class is unchecked against measurements", "r²SCAN+rVV10": -3.64, "rev-vdW-DF2": -3.2, "RPBE-D3": -2.76, "HSE06-D3": -3.73, "ωB97M-V": -3.7}, {"member": "GaCl3", "note": "0.7 per nm²; Ga bonded to the surface's O at 1.83 Å; counted from a metastable form of the clean slab; counted from the monomer, though its vapour can be largely dimers; the search also met a lower product of a reaction, at -3.92 eV in r²SCAN+rVV10; its class is unchecked against measurements", "r²SCAN+rVV10": -2.91, "rev-vdW-DF2": -2.4, "RPBE-D3": -2.03, "HSE06-D3": -2.89, "ωB97M-V": -2.86}, {"member": "InCl3", "note": "0.7 per nm²; In bonded to the surface's O at 2.05 Å, with 1 In–Cl bond much stretched, with 1 Ga–O bond of the slab opened; counted from a metastable form of the clean slab; counted from the monomer, though its vapour can be largely dimers; its class is unchecked against measurements; its own record has a doubt", "r²SCAN+rVV10": -3.86, "rev-vdW-DF2": -3.27, "RPBE-D3": -2.93, "HSE06-D3": -3.88, "ωB97M-V": -3.83}], "agreement": {"margin": 0.05, "all methods": {"on_each_member's_sign": {"agree": 4, "disagree": 0}, "on_each_pair's_order": {"agree": 6, "disagree": 0}}, "rev-vdW-DF2 against r²SCAN+rVV10": {"on_each_member's_sign": {"agree": 4, "disagree": 0}, "on_each_pair's_order": {"agree": 6, "disagree": 0}, "mean_difference": 0.483, "mean_absolute_difference_as_percent_of_the_mean_size": 15.0, "mean_absolute_difference_in_changes_between_members_as_percent_of_their_mean_size": 13.7}, "RPBE-D3 against r²SCAN+rVV10": {"on_each_member's_sign": {"agree": 4, "disagree": 0}, "on_each_pair's_order": {"agree": 6, "disagree": 0}, "mean_difference": 0.873, "mean_absolute_difference_as_percent_of_the_mean_size": 27.1, "mean_absolute_difference_in_changes_between_members_as_percent_of_their_mean_size": 8.0}, "HSE06-D3 against r²SCAN+rVV10": {"on_each_member's_sign": {"agree": 4, "disagree": 0}, "on_each_pair's_order": {"agree": 6, "disagree": 0}, "mean_difference": -0.0225, "mean_absolute_difference_as_percent_of_the_mean_size": 1.0, "mean_absolute_difference_in_changes_between_members_as_percent_of_their_mean_size": 7.1}, "ωB97M-V against r²SCAN+rVV10": {"on_each_member's_sign": {"agree": 4, "disagree": 0}, "on_each_pair's_order": {"agree": 6, "disagree": 0}, "mean_difference": 0.005, "mean_absolute_difference_as_percent_of_the_mean_size": 1.1, "mean_absolute_difference_in_changes_between_members_as_percent_of_their_mean_size": 7.3}}}]}